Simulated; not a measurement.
{"series": "Adsorption of water and the alcohols, ROH, on β-Si₃N₄(0001) with 6.0 F and 6.0 NH per nm², beyond DFT", "what_changes": "the group R", "about": "These values are gathered from the members' own records, and the series may have further members that aren't given here. A pair of members is compared in the methods that have both. The methods disagree on it if two put it in opposite orders, each by more than any stated margin, and it's otherwise too close to tell if one is within that margin. Signs are counted likewise. A percentage is null where the mean size is within the margin. Agreement between methods doesn't show that they're right.", "quantities": [{"quantity": "adsorption energy, in eV", "methods_and_checks": ["Plane-wave PAW DFT, with one adsorbate in a periodic slab's cell. A learned potential proposed the poses, r²SCAN+rVV10 relaxed the best, and the other functionals took its lowest structure, which they relaxed again on metals and left as it was elsewhere, so another form may be lower in them. Each value is for the lowest structure found in which the adsorbate stays whole, counted from the clean slab and the free adsorbate, and is negative for binding. A member that reacted in every start, or in effect in its lowest structure, is missing. Reactions weren't searched for and no barrier was calculated, so a member with no remark on a lower product may be only metastable too. Members can also differ in their cell, as each one's coverage shows, and unlike surfaces in their slab's thickness and in how fully they're ended. The methods beyond DFT are single points on r²SCAN+rVV10's structures. The RPA takes the whole slab and PBEsol's orbitals, and rSE adds renormalised single excitations. A CCSD(T)-corrected value is RPA+rSE's on the slab, or failing that r²SCAN+rVV10's, plus CCSD(T)'s difference from it on a capped cluster."], "members": [{"member": "H2O", "note": "0.7 per nm²; hydrogen-bonded; in r²SCAN+rVV10 its class is unchecked against measurements; in CCSD(T) its class is unchecked against measurements", "CCSD(T)-corrected": -0.39, "RPA+rSE": -0.41, "RPA": -0.33, "r²SCAN+rVV10": -0.44, "rev-vdW-DF2": -0.38, "RPBE-D3": -0.38, "HSE06-D3": -0.39, "ωB97M-V": -0.42}, {"member": "EtOH", "note": "0.7 per nm²; hydrogen-bonded; in r²SCAN+rVV10 its class is unchecked against measurements; in CCSD(T) its class is unchecked against measurements", "CCSD(T)-corrected": -0.51, "RPA+rSE": -0.55, "RPA": -0.44, "r²SCAN+rVV10": -0.58, "rev-vdW-DF2": -0.51, "RPBE-D3": -0.51, "HSE06-D3": -0.54, "ωB97M-V": -0.58}], "agreement": {"margin": 0.05, "all methods": {"on_each_member's_sign": {"agree": 2, "disagree": 0}, "on_each_pair's_order": {"agree": 1, "disagree": 0}}, "RPA+rSE against CCSD(T)-corrected": {"on_each_member's_sign": {"agree": 2, "disagree": 0}, "on_each_pair's_order": {"agree": 1, "disagree": 0}, "mean_difference": -0.03, "mean_absolute_difference_as_percent_of_the_mean_size": 6.7, "mean_absolute_difference_in_changes_between_members_as_percent_of_their_mean_size": 16.7}, "RPA against CCSD(T)-corrected": {"on_each_member's_sign": {"agree": 2, "disagree": 0}, "on_each_pair's_order": {"agree": 1, "disagree": 0}, "mean_difference": 0.065, "mean_absolute_difference_as_percent_of_the_mean_size": 14.4, "mean_absolute_difference_in_changes_between_members_as_percent_of_their_mean_size": 8.3}, "r²SCAN+rVV10 against CCSD(T)-corrected": {"on_each_member's_sign": {"agree": 2, "disagree": 0}, "on_each_pair's_order": {"agree": 1, "disagree": 0}, "mean_difference": -0.06, "mean_absolute_difference_as_percent_of_the_mean_size": 13.3, "mean_absolute_difference_in_changes_between_members_as_percent_of_their_mean_size": 16.7}, "rev-vdW-DF2 against CCSD(T)-corrected": {"on_each_member's_sign": {"agree": 2, "disagree": 0}, "on_each_pair's_order": {"agree": 1, "disagree": 0}, "mean_difference": 0.005, "mean_absolute_difference_as_percent_of_the_mean_size": 1.1, "mean_absolute_difference_in_changes_between_members_as_percent_of_their_mean_size": 8.3}, "RPBE-D3 against CCSD(T)-corrected": {"on_each_member's_sign": {"agree": 2, "disagree": 0}, "on_each_pair's_order": {"agree": 1, "disagree": 0}, "mean_difference": 0.005, "mean_absolute_difference_as_percent_of_the_mean_size": 1.1, "mean_absolute_difference_in_changes_between_members_as_percent_of_their_mean_size": 8.3}, "HSE06-D3 against CCSD(T)-corrected": {"on_each_member's_sign": {"agree": 2, "disagree": 0}, "on_each_pair's_order": {"agree": 1, "disagree": 0}, "mean_difference": -0.015, "mean_absolute_difference_as_percent_of_the_mean_size": 3.3, "mean_absolute_difference_in_changes_between_members_as_percent_of_their_mean_size": 25.0}, "ωB97M-V against CCSD(T)-corrected": {"on_each_member's_sign": {"agree": 2, "disagree": 0}, "on_each_pair's_order": {"agree": 1, "disagree": 0}, "mean_difference": -0.05, "mean_absolute_difference_as_percent_of_the_mean_size": 11.1, "mean_absolute_difference_in_changes_between_members_as_percent_of_their_mean_size": 33.3}}}]}